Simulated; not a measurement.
{"formula": "FrK2As", "space_group": "Fm-3m", "property": "orbital make-up of the electronic states", "method": {"name": "r²SCAN+rVV10, with Löwdin's projections of the states", "program": "our DFT code", "known_error": "In our tests on 61 crystals, our DFT code and VASP agreed within 0.05 eV on a centre and 1 point on a share nine times in ten, but another choice of orbitals often changes a share by 10 to 60% of itself, and typically moves a centre by 0.1 eV, or by 0.3 for an early metal's d and 0.7 for a metal's p."}, "notes": ["Our DFT code projects the states on free atoms' orbitals, made orthogonal by Löwdin's method, and our own script averages over energy, so counts and shares are approximate.", "A shell's centre is the mean energy of the middle 80% of its filled states, over all its element's atoms, and its marks are the means around their 10% and 90% points. Its count includes its share of the bonds, so a formally empty shell has one too.", "Energies are from the valence-band top, and states are counted down to −17 eV. A shell may have gaps between its marks, so its centre is a mean and needn't be a level. Weight in a distant band can pull a mark far out, and the centre too.", "The shares of the highest filled and the lowest empty state are means over any states that are degenerate with them. Those within 0.3 eV can differ, since a flatter band nearby can outweigh that state.", "The values leave out spin–orbit coupling.", "The remaining notes are on the crystal's structure and ground state.", "Nearly all the compounds of Fr from which the hull is built are copies of like elements' compounds, so a missing competing phase is likelier than usual.", "The gap in r²SCAN+rVV10 is typically 20 to 30% too narrow, by our tests."], "caution": "Some of these results are doubtful; see the notes after them.", "structure": {"cell": {"a": 8.287}, "sites": [["Fr", "4a", 0, 0, 0], ["K", "8c", 0.25, 0.25, 0.25], ["As", "4b", 0.5, 0.5, 0.5]], "relaxed_in": "r²SCAN+rVV10", "starting_structure": "a guess, made by putting other elements into another crystal's structure, with its cell estimated from like compounds, by learned potentials and a fit to DFT's volumes"}, "values": {"filled_shells": {"K 3p": {"electrons_per_atom": 6.0, "centre_eV": -15.02, "lower_mark_eV": -15.1, "upper_mark_eV": -14.9}, "As 4s": {"electrons_per_atom": 1.8, "centre_eV": -8.37, "lower_mark_eV": -9.1, "upper_mark_eV": -8.2}, "As 4p": {"electrons_per_atom": 4.8, "centre_eV": -0.38, "lower_mark_eV": -0.9, "upper_mark_eV": -0.1}}, "shares_within_0.3_eV_of_the_valence_band_top_percent": {"As 4p": 88, "the rest": 12}, "shares_within_0.3_eV_of_the_conduction_band_bottom_percent": {"As 4s": 22, "As 4p": 9, "the rest": 69}, "shares_of_the_highest_filled_state_percent": {"As 4p": 94, "the rest": 6}, "shares_of_the_lowest_empty_state_percent": {"As 4s": 25, "the rest": 75}}, "ground_state": {"method": "r²SCAN+rVV10", "program": "our DFT code", "energy_above_hull_meV_per_atom": 6, "magnetic_order": "none"}, "notes_on_the_results": {"notes": ["The highest energy at which K 3p holds most of the states is −14.92 eV, and the next band begins 5.50 eV above that.", "The rest of the states lies in shells that aren't named, such as most elements' outer s, or in no orbital, as between the atoms. At the conduction-band bottom it is so large that the named shells are a poor description. Most metals' empty p shells aren't projected on, so their neighbours' counts and shares take in part of that weight."]}, "run_times": {"this_property": ["Our DFT code, r²SCAN+rVV10 single point with density of states (4 atoms, 6×6×6 k-mesh, 12×12×12 k-mesh for the density of states): 18 s on 4 vCPUs (Intel Xeon)."]}}